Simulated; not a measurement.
{"formula": "CaTi4(AsO4)6", "space_group": "R-3", "property": "elastic stiffness", "method": {"name": "r²SCAN, from the stresses under strains of about 1% with the atoms relaxed, at 0 K", "program": "dft", "known_error": "In our tests of r²SCAN on semiconductors and insulators without moments, the bulk modulus was typically 6% from the measured one (167 crystals), and the shear modulus 4%, mostly too high (57)."}, "notes": ["The constants are the independent ones, in Voigt's notation, with x along a and y in the plane of a and b.", "The first three moduli are a polycrystal's, as Hill's means of Reuss's and Voigt's bounds, and they give the sound speeds and the Debye temperature. The hydrostatic bulk modulus is a single crystal's, in the limit of zero pressure. The minimum conductivity is Cahill's estimate of what vibrations alone would carry in the same solid fully disordered, at high temperature, and isn't the crystal's.", "An elastically stable crystal can still have unstable vibrations.", "The remaining notes are on the crystal's structure and ground state.", "In a wide-gap oxide of Ti, V, Nb, Ta, Mo or W, the gap in r²SCAN is typically 0 to 15% below the measured edge of absorption, by our tests."], "structure": {"cell": {"a": 8.62, "c": 22.641}, "sites": [["Ca", "3a", 0, 0, 0], ["Ti", "6c", 0, 0, 0.1452], ["Ti", "6c", 0, 0, 0.3578], ["As", "18f", 0.0049, 0.2836, 0.7474], ["O", "18f", -0.0027, 0.185, 0.8125], ["O", "18f", 0.0214, 0.1827, 0.0841], ["O", "18f", 0.0854, 0.2163, 0.4025], ["O", "18f", 0.09, 0.2122, 0.6943]], "relaxed_in": "r²SCAN", "starting_structure": "a guess, made by putting other elements into another crystal's structure, and relaxing or resizing it with learned potentials"}, "values": {"bulk_modulus_GPa": 60.7, "shear_modulus_GPa": 44.6, "young_modulus_GPa": 108, "poisson_ratio": 0.2, "elastically_stable": true, "elastic_constants_GPa": {"C11": 105, "C12": 13.1, "C13": 48.1, "C33": 142, "C44": 51.2, "C14": -5.8, "C15": 1.1}, "density_g_per_cm3": 3.64, "hydrostatic_bulk_modulus_GPa": 57.9, "bulk_modulus_bounds_GPa": [57.9, 63.4], "shear_modulus_bounds_GPa": [43.4, 45.9], "universal_anisotropy_index": 0.37, "bulk_over_shear_modulus": 1.36, "young_moduli_along_x_y_z_GPa": [88.0, 88.0, 103], "linear_compressibilities_along_x_y_z_per_TPa": [7.73, 7.73, 1.8], "longitudinal_sound_speed_km_per_s": 5.74, "transverse_sound_speed_km_per_s": 3.5, "mean_sound_speed_km_per_s": 3.87, "debye_temperature_K": 479, "minimum_lattice_thermal_conductivity_W_per_m_K": 1.2}, "ground_state": {"method": "r²SCAN", "program": "dft", "energy_above_hull_meV_per_atom": 0, "magnetic_order": "none"}, "run_times": {"this_property": ["r²SCAN relaxation in a fixed cell for the elastic constants, 5 runs (35 atoms, 50 k-points): from 19 s (5 steps) to 57 s (6 steps) on 16 vCPUs (AMD EPYC), summing to 3.7 min."]}}